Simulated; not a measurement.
{"material": "P4₂/mnm MoO₂(001) on Fm-3m SrF₂(111)", "family": "metals on semiconductors and insulators", "design": {"substrate": "SrF2", "film": "MoO2 P4_2/mnm", "fit": 1}, "method": "One abrupt interface between two stoichiometric slabs in vacuum, at 0 K, with the film strained to the substrate. Indices are on the axes of each space group's standard setting. Each crystal was relaxed beforehand in r²SCAN+rVV10 in VASP. The learned potential PET-MAD ranked its faces and endings, and with D3 chose the arrangement, and but for magnetic metals and some other magnets set the film's thinning and inner displacements and each slab's far face, which DFT holds as they are. r²SCAN+rVV10 in our DFT code (PAW, 480 eV, dipole correction) relaxed up to 6 Å on each side of the interface, and the same atoms of each slab alone, for up to three pairs of endings. The values are those of the pair with the highest work of separation less the cost of its two cuts, which is the potential's less what the bare slabs gain in DFT. Band edges are those of the unstrained bulk crystals in HSE06, plus any spin–orbit shift from r²SCAN in VASP, lined up by the atoms' potentials in each slab's middle, and followed to the interface along any field there.", "check_against_measurements": {"summary": "The barriers were compared with published measurements on 249 pairs, whatever face was measured and with a pair's two barriers related by its measured gap, and were 0.45 eV off for electrons and 0.53 for holes (root mean square), with the largest misses on wide gaps. Their differences between two substrates under one metal beat predicting none, though for electrons only narrowly without the gaps of over 5 eV, but those between two metals on one substrate didn't: they were 0.44 eV off against 0.38, though 70% of those measured at 0.2 eV or more had the right sign. The works were compared with those of 62 pairs, mostly from liquid drops on ceramics or glass and then raised by 28% (the median by which the solid metals' calculated surface energies exceed their liquids' measured surface tensions), and were 0.76 J/m² too high on average, most of all on nitrides, SiC and diamond, and their differences were worse than predicting none (1.04 against 0.54 J/m²). The dipole is unchecked. Where two metals' barriers were calculated to differ by 0.65 eV or more, the measured difference was typically a third of that, so a ranking of metals is the calculation's, and may not hold in real contacts. The 25 electron barriers that were calculated at 0.6 eV or less, with 1.5 eV or more for holes, were 0.5 eV too low on average. About a fifth of the library was added after this comparison: most of its magnets, ordered alloys and semimetals, every crystal of over 24 atoms, and those with Pr, Nd or a noble gas. Eleven electron barriers with those metals, seven of them Cr's, were then 0.77 eV off, or 0.43 without Cr on BN, which was 2.2 eV too low. Three more were stopped unfinished.", "properties": {"electron barrier": {"bar": "missed, with an error in a change of substrate of 0.63 eV, against a bar of 0.40 and 1.31 for predicting no change", "least_change_taken_as_resolved": "0.65 eV"}, "hole barrier": {"bar": "missed, with an error in a change of substrate of 0.80 eV, against a bar of 0.40 and 1.71 for predicting no change", "least_change_taken_as_resolved": "0.8 eV"}}, "failed": {"a barrier's change between two metals on one substrate": "an error of 0.44 eV, against a bar of 0.40 and 0.38 for predicting no change", "work of separation": "an error in a change of 1.04 J/m², against a bar of 0.45 and 0.54 for predicting no change"}}, "known_limit": "Against measurements of liquid metals on crystals with a gap, this method's works of separation did worse than predicting no change. They are those of ideal, clean faces, and can be many times the measured ones, above all on diamond, SiC and nitrides. Our DFT code often warns that a k-mesh, which is shifted off Γ, lacks the crystal's symmetry. For 107 bulk crystals with that warning, the HSE06 gaps were within 0.1 eV of VASP's. Its effect on the slabs is untested.", "warnings": ["Nothing tests whether the two crystals would react, or whether this interface could be grown. Other faces, endings or oxygen contents can give very different values."], "substrate": {"formula": "SrF2", "space_group": "Fm-3m", "lattice_lengths_A": [5.774, 5.774, 5.774], "face": "(111)", "cells_in_the_ending": 1, "outer_planes_before_relaxing": "F, Sr at 0.8 Å, F at 1.7 Å", "hse06_gap_eV": 9.07, "r2scan_rvv10_gap_without_spin_orbit_coupling_eV": 7.5, "spin_orbit_coupling_included": true, "bare_ionisation_energy_eV": 9.41, "bare_electron_affinity_eV": 0.34}, "film": {"formula": "MoO2", "space_group": "P4_2/mnm", "lattice_lengths_A": [4.912, 4.912, 2.706], "face": "(001)", "cells_in_the_ending": 1, "outer_planes_before_relaxing": "MoO₂, MoO₂ at 1.4 Å, MoO₂ at 2.7 Å", "note": "The lattice lengths are the unstrained crystal's, and the bare levels the strained film's.", "bare_work_function_eV": 4.18}, "fit": "3 cells of MoO₂(001) on 5 of SrF₂(111), with [110] along [1-21], in 72.2 Å² and 171 atoms; the film is strained by +1.8% and −2.0% in the plane and +0.6% along its normal", "values": {"electron_barrier_eV": 2.85, "hole_barrier_eV": 6.22, "work_of_separation_J_per_m2": 1.09, "shortest_distance_across_A": 2.15, "interface_dipole_eV": 0.99}, "standard_errors": {}, "definitions": {"electron_barrier_eV": "The substrate's conduction edge less the Fermi level.", "hole_barrier_eV": "The Fermi level less the substrate's valence edge.", "work_of_separation_J_per_m2": "The energy to part the interface into two relaxed slabs, with the film still strained.", "shortest_distance_across_A": "The shortest distance between an atom of the substrate and one of the film.", "interface_dipole_eV": "How far joining raises the film's levels against the substrate's, from where a common vacuum level puts them."}, "search": ["the learned potential PET-MAD, with D3's dispersion, relaxed 32 placings, and has a work of separation of 1.11 J/m² for this one", "SrF₂ ends, before relaxing and in one cell of its face, in F, Sr at 0.8 Å, F at 1.7 Å", "MoO₂ ends, before relaxing and in one cell of its face, in MoO₂, MoO₂ at 1.4 Å, MoO₂ at 2.7 Å"], "other_endings": [], "bonding": "shortest distance across 2.15 Å (Mo–F, the film's atom first); contacts within 1.17 times their covalent radii and 0.7 Å of both atoms' shortest: Mo–F 5.5 per nm² at 2.15–2.17 Å, O–Sr 6.9 per nm² at 2.54–2.86 Å", "structure": {"cell_A": [[0.0, 7.072, 0.0], [-10.207, -3.536, 0.0], [0.0, 0.0, 44.8]], "symbols": "F Sr F F Sr F F Sr F F Sr F F Sr F F Sr F F Sr F F Sr F F Sr F F Sr F F Sr F F Sr F F Sr F F Sr F F Sr F F Sr F F Sr F F Sr F F Sr F F Sr F F Sr F F Sr F F Sr F F Sr F F Sr F F Sr F F Sr F F Sr F F Sr F F Sr F Mo O O Mo O O Mo O O Mo O O Mo O O Mo O O Mo O O Mo O O Mo O O Mo O O Mo O O Mo O O Mo O O Mo O O Mo O O Mo O O Mo O O Mo O O Mo O O Mo O O Mo O O Mo O O Mo O O Mo O O Mo O O Mo O O Mo O O", "substrate_atoms": 90, "positions_from_the_learned_potential_A": [[-8.16, 0.0, 6.9], [-6.12, 1.18, 7.71], [-8.16, 2.36, 8.55], [-6.12, 1.18, 10.19], [-8.17, 2.36, 11.03], [-8.17, -0.0, 11.87], [-8.17, 2.36, 13.53], [-8.17, -0.0, 14.37], [-6.12, 1.18, 15.2], [-8.17, -0.0, 16.87], [-6.12, 1.18, 17.7], [-8.17, 2.36, 18.53], [-6.12, 1.18, 20.2], [-8.14, 2.35, 21.0], [-8.15, 0.01, 21.89], [-8.05, 2.41, 23.57], [-8.23, -0.07, 24.33], [-6.04, 1.31, 25.18], [-4.08, 0.0, 6.9], [-2.04, 1.18, 7.71], [-4.08, 2.36, 8.55], [-2.04, 1.18, 10.19], [-4.08, 2.36, 11.03], [-4.08, -0.0, 11.87], [-4.08, 2.36, 13.53], [-4.08, -0.0, 14.37], [-2.04, 1.18, 15.2], [-4.08, -0.0, 16.87], [-2.04, 1.18, 17.7], [-4.08, 2.36, 18.53], [-2.04, 1.18, 20.2], [-4.09, 2.36, 21.01], [-4.11, 0.03, 21.92], [-4.05, 2.38, 23.61], [-4.09, 0.07, 24.41], [-1.4, 1.37, 25.53], [-6.12, 3.54, 6.9], [-4.08, 4.71, 7.71], [-6.12, -1.18, 8.55], [-4.08, 4.72, 10.19], [-6.13, -1.18, 11.03], [-6.12, 3.54, 11.87], [-6.12, -1.18, 13.53], [-6.12, 3.54, 14.37], [-4.08, 4.71, 15.2], [-6.12, 3.54, 16.87], [-4.08, 4.71, 17.7], [-6.12, -1.18, 18.53], [-4.08, 4.71, 20.2], [-6.12, -1.18, 21.01], [-6.09, 3.56, 21.92], [-6.16, -1.14, 23.6], [-6.13, 3.62, 24.41], [-4.17, 4.84, 25.22], [-10.2, -3.53, 6.9], [-8.16, -2.36, 7.71], [-10.2, -1.18, 8.55], [-8.16, -2.36, 10.19], [-0.0, 2.36, 11.03], [0.0, 0.0, 11.87], [-10.21, -1.18, 13.53], [0.0, 0.0, 14.37], [-8.17, -2.36, 15.2], [0.0, 0.0, 16.87], [-8.17, -2.36, 17.7], [-10.21, -1.18, 18.53], [-8.17, -2.36, 20.2], [-0.0, 2.36, 20.97], [-0.0, 7.01, 21.79], [-10.2, -1.31, 23.4], [-10.2, 3.38, 24.2], [-8.74, -2.18, 25.51], [-2.04, 3.54, 6.9], [-10.2, 1.18, 7.71], [-2.04, 5.89, 8.55], [-10.21, 1.18, 10.19], [-2.04, 5.89, 11.03], [-2.04, 3.54, 11.87], [-2.04, 5.89, 13.53], [-2.04, 3.54, 14.37], [-0.0, 4.71, 15.2], [-2.04, 3.54, 16.87], [0.0, 4.71, 17.7], [-2.04, 5.89, 18.53], [0.0, 4.71, 20.2], [-2.07, 5.89, 21.0], [-2.06, 3.54, 21.89], [-2.15, 5.95, 23.58], [-1.98, 3.46, 24.33], [-0.01, 4.65, 24.66], [-6.76, 1.44, 37.69], [-6.75, -0.41, 37.9], [-6.77, 3.29, 37.9], [-6.76, -2.1, 36.53], [-8.66, -2.08, 36.49], [-4.86, 4.96, 36.49], [-6.76, 1.44, 35.22], [-6.74, -0.55, 35.21], [-6.78, 3.42, 35.21], [-6.76, -2.1, 33.97], [-8.7, -2.07, 33.78], [-4.82, 4.95, 33.78], [-6.76, 1.44, 32.38], [-6.71, -0.55, 32.38], [-6.81, 3.43, 32.38], [-6.77, -2.1, 30.89], [-8.7, -2.07, 31.02], [-4.84, 4.95, 31.04], [-6.74, 1.44, 29.65], [-6.73, -0.55, 29.61], [-6.75, 3.43, 29.62], [-6.78, -2.09, 28.35], [-8.66, -2.11, 28.29], [-4.87, 4.94, 28.25], [-6.8, 1.43, 27.18], [-6.88, -0.44, 26.95], [-6.79, 3.32, 26.91], [-3.36, 4.97, 37.69], [-3.35, 3.13, 37.9], [-3.36, -0.25, 37.9], [-3.36, 1.43, 36.53], [-5.26, 1.45, 36.49], [-1.46, 1.42, 36.49], [-3.36, 4.97, 35.22], [-3.34, 2.99, 35.21], [-3.38, -0.11, 35.21], [-3.36, 1.44, 33.97], [-5.3, 1.46, 33.78], [-1.41, 1.41, 33.78], [-3.36, 4.97, 32.38], [-3.31, 2.99, 32.38], [-3.41, -0.11, 32.38], [-3.35, 1.44, 30.88], [-5.27, 1.47, 31.04], [-1.42, 1.41, 31.02], [-3.38, 4.98, 29.64], [-3.35, 2.99, 29.61], [-3.41, -0.1, 29.61], [-3.34, 1.45, 28.34], [-5.25, 1.44, 28.26], [-1.46, 1.4, 28.29], [-3.33, 4.97, 27.17], [-3.22, 3.1, 26.94], [-3.36, -0.21, 26.9], [-10.16, -2.1, 37.69], [-10.15, 3.13, 37.9], [-10.17, -0.25, 37.9], [-10.16, 1.43, 36.53], [-1.85, 4.99, 36.49], [-8.26, 1.42, 36.49], [-10.16, -2.1, 35.22], [-10.14, 2.99, 35.21], [-10.18, -0.11, 35.21], [-10.16, 1.44, 33.97], [-1.9, 5.0, 33.78], [-8.22, 1.41, 33.78], [-10.16, -2.1, 32.38], [-10.11, 2.99, 32.38], [-0.01, 3.43, 32.38], [-10.16, 1.43, 30.87], [-1.89, 5.0, 31.02], [-8.23, 1.41, 31.03], [-10.16, -2.11, 29.59], [-10.15, 3.0, 29.65], [-10.18, -0.13, 29.65], [-10.16, 1.44, 28.28], [-1.86, 5.02, 28.38], [-8.26, 1.46, 28.39], [-10.16, -2.09, 27.07], [-10.16, 3.02, 27.02], [-10.16, -0.17, 27.06]], "relaxed_positions_A": [[-8.16, 0.0, 6.9], [-6.12, 1.18, 7.71], [-8.16, 2.36, 8.55], [-6.12, 1.18, 10.19], [-8.17, 2.36, 11.03], [-8.17, 0.0, 11.87], [-8.17, 2.36, 13.53], [-8.17, 0.0, 14.37], [-6.12, 1.18, 15.2], [-8.17, 0.0, 16.87], [-6.12, 1.18, 17.7], [-8.17, 2.36, 18.53], [-6.12, 1.18, 20.2], [-8.14, 2.35, 21.03], [-8.16, 0.0, 21.88], [-8.05, 2.4, 23.55], [-8.22, -0.08, 24.37], [-6.0, 1.33, 25.14], [-4.08, 0.0, 6.9], [-2.04, 1.18, 7.71], [-4.08, 2.36, 8.55], [-2.04, 1.18, 10.19], [-4.08, 2.36, 11.03], [-4.08, 0.0, 11.87], [-4.08, 2.36, 13.53], [-4.08, 0.0, 14.37], [-2.04, 1.18, 15.2], [-4.08, 0.0, 16.87], [-2.04, 1.18, 17.7], [-4.08, 2.36, 18.53], [-2.04, 1.18, 20.2], [-4.09, 2.37, 21.05], [-4.1, 0.03, 21.9], [-4.04, 2.4, 23.57], [-4.06, 0.1, 24.44], [-1.46, 1.32, 25.45], [-6.12, 3.54, 6.9], [-4.08, 4.71, 7.71], [-6.12, -1.18, 8.55], [-4.08, 4.72, 10.19], [-6.13, -1.18, 11.03], [-6.12, 3.54, 11.87], [-6.12, -1.18, 13.53], [-6.12, 3.54, 14.37], [-4.08, 4.71, 15.2], [-6.12, 3.54, 16.87], [-4.08, 4.71, 17.7], [-6.12, -1.18, 18.53], [-4.08, 4.71, 20.2], [-6.12, -1.17, 21.04], [-6.11, 3.57, 21.9], [-6.16, -1.12, 23.57], [-6.16, 3.65, 24.44], [-4.21, 4.85, 25.17], [-10.2, -3.53, 6.9], [-8.16, -2.36, 7.71], [-10.2, -1.18, 8.55], [-8.16, -2.36, 10.19], [-0.0, 2.36, 11.03], [0.0, 0.0, 11.87], [-10.21, -1.18, 13.53], [0.0, 0.0, 14.37], [-8.17, -2.36, 15.2], [0.0, 0.0, 16.87], [-8.17, -2.36, 17.7], [-10.21, -1.18, 18.53], [-8.17, -2.36, 20.2], [0.0, 2.36, 21.0], [-0.0, 7.01, 21.77], [-10.2, -1.32, 23.39], [-10.2, 3.37, 24.19], [-8.69, -2.22, 25.43], [-2.04, 3.54, 6.9], [-10.2, 1.18, 7.71], [-2.04, 5.89, 8.55], [-10.21, 1.18, 10.19], [-2.04, 5.89, 11.03], [-2.04, 3.54, 11.87], [-2.04, 5.89, 13.53], [-2.04, 3.54, 14.37], [0.0, 4.71, 15.2], [-2.04, 3.54, 16.87], [0.0, 4.71, 17.7], [-2.04, 5.89, 18.53], [0.0, 4.71, 20.2], [-2.07, 5.88, 21.03], [-2.05, 3.54, 21.88], [-2.16, 5.94, 23.55], [-1.98, 3.44, 24.37], [-0.0, 4.64, 24.6], [-6.77, 1.42, 37.64], [-6.76, -0.42, 37.85], [-6.77, 3.27, 37.85], [-6.76, -2.12, 36.48], [-8.67, -2.1, 36.44], [-4.87, 4.94, 36.44], [-6.77, 1.42, 35.17], [-6.75, -0.56, 35.16], [-6.79, 3.41, 35.16], [-6.76, -2.11, 33.92], [-8.71, -2.09, 33.73], [-4.82, 4.93, 33.73], [-6.77, 1.42, 32.33], [-6.71, -0.57, 32.33], [-6.82, 3.41, 32.33], [-6.77, -2.11, 30.85], [-8.67, -2.08, 30.98], [-4.84, 4.93, 30.97], [-6.74, 1.42, 29.6], [-6.74, -0.56, 29.58], [-6.77, 3.41, 29.59], [-6.81, -2.11, 28.32], [-8.69, -2.12, 28.27], [-4.9, 4.93, 28.2], [-6.81, 1.42, 27.14], [-6.9, -0.46, 26.88], [-6.82, 3.3, 26.87], [-3.36, 4.96, 37.64], [-3.35, 3.11, 37.85], [-3.37, -0.26, 37.85], [-3.36, 1.42, 36.48], [-5.26, 1.44, 36.44], [-1.46, 1.4, 36.44], [-3.36, 4.96, 35.17], [-3.35, 2.97, 35.16], [-3.38, -0.13, 35.16], [-3.36, 1.42, 33.92], [-5.31, 1.45, 33.73], [-1.42, 1.4, 33.73], [-3.36, 4.96, 32.33], [-3.31, 2.97, 32.33], [-3.42, -0.12, 32.33], [-3.36, 1.42, 30.85], [-5.29, 1.46, 30.97], [-1.46, 1.39, 30.98], [-3.39, 4.96, 29.6], [-3.35, 2.97, 29.58], [-3.4, -0.12, 29.58], [-3.32, 1.43, 28.32], [-5.24, 1.43, 28.2], [-1.44, 1.39, 28.27], [-3.33, 4.96, 27.14], [-3.21, 3.08, 26.88], [-3.35, -0.23, 26.87], [-10.17, -2.11, 37.64], [-10.16, 3.11, 37.85], [-10.18, -0.26, 37.85], [-10.17, 1.42, 36.48], [-1.86, 4.97, 36.44], [-8.27, 1.4, 36.44], [-10.17, -2.12, 35.17], [-10.15, 2.97, 35.16], [-10.19, -0.13, 35.16], [-10.17, 1.42, 33.92], [-1.91, 4.98, 33.73], [-8.22, 1.4, 33.73], [-10.17, -2.11, 32.33], [-10.12, 2.97, 32.33], [-0.01, 3.41, 32.33], [-10.17, 1.42, 30.87], [-1.9, 4.99, 30.96], [-8.23, 1.39, 30.97], [-10.17, -2.12, 29.64], [-10.15, 2.99, 29.63], [-10.19, -0.14, 29.62], [-10.17, 1.43, 28.32], [-1.86, 5.0, 28.33], [-8.27, 1.43, 28.34], [-10.17, -2.12, 27.01], [-10.16, 3.05, 26.97], [-10.17, -0.24, 26.99]], "largest_force_eV_per_A": 0.069}, "run_times": ["structure search with the learned potential PET-MAD and D3 (171 atoms): 392 s on 16 vCPUs (AMD EPYC).", "r²SCAN+rVV10 potentials and edges of a bulk crystal in our DFT code (3 atoms): 8 s on 16 vCPUs (Intel Xeon).", "HSE06 band edges of a bulk crystal in our DFT code (3 atoms): 9 s on 16 vCPUs (Intel Xeon).", "r²SCAN+rVV10 relaxation of a slab in our DFT code, 3 runs (81 to 171 atoms): 49 to 987 s each on 16 vCPUs (AMD EPYC).", "r²SCAN+rVV10 single point of a slab in our DFT code (171 atoms): 202 s on 60 vCPUs (AMD EPYC).", "r²SCAN+rVV10 single point of a slab in our DFT code, 2 runs (81 to 90 atoms): 130 to 162 s each on 16 vCPUs (Intel Xeon)."]}